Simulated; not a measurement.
{"subject": "Diffusion of B along the Σ11 (113)[1-10] symmetric tilt boundary of Ir (fcc)", "series": ["Solutes and the host's own atoms diffusing along the Σ11 (113)[1-10] symmetric tilt boundary of Ir (fcc), in which the moving element changes", "Diffusion of B along grain boundaries of Ir (fcc), in which the boundary changes", "Diffusion of B along the Σ11 (113)[1-10] symmetric tilt boundary of metals, in which the host changes"], "method": "Plane-wave PAW r²SCAN, at a cutoff of 570 eV, with no spin–orbit coupling, zero-point energy, tunnelling or entropy. The periodic cell has 154 sites and one defect, 9.0 Å from its images. Its size is fixed, as are the atoms at its second boundary, 12.9 Å away. The perfect crystal's cell has 108 sites, and meshes that are about as dense. A learned potential proposed the defect's forms and the hops between them, some of several atoms at once, within about 4.5 Å of the boundary. An optimiser of ours then relaxed on r²SCAN's forces the forms that might be lowest, and the forms and saddles of the lowest routes, aiming at 0.03 eV/Å, on 4 k-points and with a Gaussian smearing of 0.25 eV. Those runs had no spin. Hops in which atoms pass from site to site in a ring round the cell were left out. Each relaxed hop was traced from end to end, in steps that move no atom by more than about 1 Å, so a short one may have no points but its ends and its top. No frequencies were calculated. Each energy is a single point on 28 k-points, with a search for lower electronic states, extrapolated from a smearing of 0.15 eV. There the program solves a few k-points and interpolates to the rest, and the search's trials take a coarser mesh. The other methods are such single points on r²SCAN's deciding structures, on 28 k-points, scaled to their own volume of Ir: PBEsol (330 eV, lengths × 0.9959) and RPBE (330 eV, lengths × 1.011). Lengths, charges and moments are r²SCAN's. A route is a chain of hops that carries B on without end, at least partly along the named direction, and its migration barrier is its highest point over that defect's lowest form. Each activation energy counts from the lowest state in its own cell, so where the boundary binds the mover it can have a higher one than the crystal and still carry more. An activation energy adds the cost of forming that defect from the lowest state of B in the same cell, with the host's atoms taken from or given to the perfect crystal. B was made to travel only as an interstitial.", "known_errors": "In random cases without a gap, a second search, twice as hard and on another potential, changed the easiest direction's value by 0.03 eV on average (2% of the mean value), and by over 0.1 eV in 4 of 32, and the other direction's by 0.02 eV on average (1% of the mean value), and by over 0.1 eV in 3 of 32. In tests, mostly of metals' grain boundaries, a new search in a cell of about twice the area changed the easiest direction's value by 0.15 eV on average (8% of the mean value), and by over 0.1 eV in 7 of 12, and the other direction's by 0.13 eV on average (6% of the mean value), and by over 0.1 eV in 3 of 11. One ordered boundary or interface at 0 K isn't a real one, which is more disordered and has many routes.", "lab_check": "This sort missed its lab check, of activation energies in metals. Differences between guests in one metal were off by 0.41 eV, or 148% of their measured size. Differences between metals' self-diffusion were off by 0.50 eV, or 54% of their measured size. Most guests' measurements are of the triple product, which includes segregation, and were compared with the route's top over the guest in the perfect crystal. The median of three of our higher-energy boundaries stood for a polycrystal. Each was taken in its easiest direction, though a real polycrystal needs the harder ones too.", "clean_boundary": {"method": "r²SCAN", "crystal": "fcc", "sigma": 11, "disorientation_deg": 50.48, "energy_J_m2": 0.605, "excess_volume_A": 0.13, "work_of_separation_J_m2": 5.66, "roomiest_hole_radius_A": 2.08, "roomiest_hole_radius_in_the_bulk_A": 1.92, "repeat_in_coincidence_cells": 1, "found_by": "A search of 2,755 trials on interatomic potentials, ranked by the learned PET-MAD, varied the grains' slide, the boundary's number of atoms and its repeat, at the crystal's composition. r²SCAN relaxed the lowest candidates, and this is the lowest of those that ended soundly, or the simplest that ties with it."}, "in_the_perfect_crystal": [{"defect": "B on a site", "searched": {"PET-MAD": {"starts": 5, "forms": 1}, "r²SCAN": {"forms": 1}}, "forms": [{"form": "A", "B": {"neighbours_A": {"Ir": [2.04, 2.04, 2.04, 2.05, 2.47]}, "next_atom_beyond_those_A": 3.06, "Voronoi_volume_A3": 12.5, "from_the_nearest_Ir_site_A": 1.39, "Bader_charge_e": 0.48}, "over_the_lowest_form_eV": {"r²SCAN": 0.0}}], "lowest_form_over_the_lowest_state_of_B_here_eV": {"r²SCAN": 0.61, "PBEsol": 0.79, "RPBE": 0.68}}, {"defect": "B as an interstitial", "searched": {"PET-MAD": {"starts": 23, "forms": 2, "paths": 8}, "r²SCAN": {"forms": 2, "paths": 1}}, "forms": [{"form": "A", "B": {"neighbours_A": {"Ir": [2.05, 2.05, 2.05, 2.05, 2.05, 2.05]}, "next_atom_beyond_those_A": 3.36, "Voronoi_volume_A3": 8.7, "Bader_charge_e": 0.39}, "over_the_lowest_form_eV": {"r²SCAN": 0.0}}, {"form": "B", "B": {"neighbours_A": {"Ir": [1.92, 1.93, 1.93, 1.93]}, "next_atom_beyond_those_A": 3.2, "Voronoi_volume_A3": 10.5, "Bader_charge_e": 1.04}, "over_the_lowest_form_eV": {"r²SCAN": 2.33}}], "lowest_form_over_the_lowest_state_of_B_here_eV": {"r²SCAN": 0.0, "PBEsol": 0.0, "RPBE": 0.0}, "main_hops": [{"hop": 1, "between_forms": ["A", "B"], "atoms_that_move_A": [["B", 1.66]], "B_at_the_top": {"neighbours_A": {"Ir": [1.89, 1.89, 1.89, 2.1]}, "next_atom_beyond_those_A": 2.86, "Voronoi_volume_A3": 10.2, "Bader_charge_e": 1.07}, "top_over_its_two_ends_eV": {"r²SCAN": [2.4, 0.07]}, "top_over_the_lowest_form_eV": {"r²SCAN": 2.4}}], "lowest_route_in_any_direction": {"hops_in_a_repeat": 2, "repeat_A": 2.72, "highest_hop": 1, "migration_barrier_eV": {"r²SCAN": 2.4, "PBEsol": 2.5, "RPBE": 2.26}}}], "at_the_boundary": [{"defect": "B on a site", "searched": {"PET-MAD": {"starts": 20, "forms": 5}, "r²SCAN": {"forms": 1}}, "forms": [{"form": "A", "B": {"height_A": 0.35, "neighbours_A": {"Ir": [2.05, 2.1, 2.1, 2.26, 2.31, 2.39]}, "next_atom_beyond_those_A": 2.93, "Voronoi_volume_A3": 12.1, "from_the_nearest_Ir_site_A": 1.75, "Bader_charge_e": 0.4}, "over_the_lowest_form_eV": {"r²SCAN": 0.0}}], "lowest_form_over_the_lowest_state_of_B_here_eV": {"r²SCAN": 0.8, "PBEsol": 1.03, "RPBE": 0.82}}, {"defect": "B as an interstitial", "searched": {"PET-MAD": {"starts": 62, "forms": 9, "paths": 47}, "r²SCAN": {"forms": 4, "paths": 5, "further_tops_looked_at": 1}}, "forms": [{"form": "A", "B": {"height_A": 0.0, "neighbours_A": {"Ir": [2.12, 2.12, 2.15, 2.15, 2.15, 2.15]}, "next_atom_beyond_those_A": 2.64, "Voronoi_volume_A3": 9.3, "Bader_charge_e": 0.32}, "over_the_lowest_form_eV": {"r²SCAN": 0.0}}, {"form": "B", "B": {"height_A": 1.78, "neighbours_A": {"Ir": [2.04, 2.04, 2.05, 2.05, 2.07, 2.1]}, "next_atom_beyond_those_A": 3.34, "Voronoi_volume_A3": 8.7, "Bader_charge_e": 0.37}, "over_the_lowest_form_eV": {"r²SCAN": 1.03}}, {"form": "C", "B": {"height_A": 0.01, "neighbours_A": {"Ir": [1.95, 1.95, 1.97, 1.97]}, "next_atom_beyond_those_A": 2.63, "Voronoi_volume_A3": 10.1, "Bader_charge_e": 1.0}, "over_the_lowest_form_eV": {"r²SCAN": 1.93}}, {"form": "D", "B": {"height_A": 1.15, "neighbours_A": {"Ir": [1.88, 1.97, 1.99, 2.0]}, "next_atom_beyond_those_A": 2.94, "Voronoi_volume_A3": 10.9, "Bader_charge_e": 0.94}, "over_the_lowest_form_eV": {"r²SCAN": 2.42}}], "lowest_form_over_the_lowest_state_of_B_here_eV": {"r²SCAN": 0.0, "PBEsol": 0.0, "RPBE": 0.0}, "main_hops": [{"hop": 1, "between_forms": ["A", "C"], "atoms_that_move_A": [["B", 2.53]], "B_at_the_top": {"height_A": 0.0, "neighbours_A": {"Ir": [1.88, 1.94, 1.94]}, "next_atom_beyond_those_A": 2.28, "Voronoi_volume_A3": 10.1, "Bader_charge_e": 1.0}, "top_over_its_two_ends_eV": {"r²SCAN": [2.16, 0.23]}, "top_over_the_lowest_form_eV": {"r²SCAN": 2.16}}, {"hop": 2, "between_forms": ["A", "D"], "atoms_that_move_A": [["B", 1.96]], "B_at_the_top": {"height_A": 1.08, "neighbours_A": {"Ir": [1.88, 1.94, 1.95, 2.13]}, "next_atom_beyond_those_A": 2.8, "Voronoi_volume_A3": 10.9, "Bader_charge_e": 0.97}, "top_over_its_two_ends_eV": {"r²SCAN": [2.45, 0.03]}, "top_over_the_lowest_form_eV": {"r²SCAN": 2.45}}, {"hop": 3, "between_forms": ["B", "D"], "atoms_that_move_A": [["B", 1.67]], "B_at_the_top": {"height_A": 1.35, "neighbours_A": {"Ir": [1.88, 1.94, 1.94, 2.19]}, "next_atom_beyond_those_A": 2.67, "Voronoi_volume_A3": 10.3, "Bader_charge_e": 1.02}, "top_over_its_two_ends_eV": {"r²SCAN": [1.49, 0.1]}, "top_over_the_lowest_form_eV": {"r²SCAN": 2.52}}, {"hop": 4, "between_forms": ["B", "C"], "atoms_that_move_A": [["B", 2.24]], "B_at_the_top": {"height_A": 0.96, "neighbours_A": {"Ir": [1.88, 1.9, 2.01, 2.25]}, "next_atom_beyond_those_A": 2.52, "Voronoi_volume_A3": 10.0, "Bader_charge_e": 0.91}, "top_over_its_two_ends_eV": {"r²SCAN": [1.6, 0.7]}, "top_over_the_lowest_form_eV": {"r²SCAN": 2.63}}], "lowest_route_along_[1-10]": {"hops_in_a_repeat": 2, "repeat_A": {"[1-10]": 2.72, "[33-2]": 0.0}, "highest_hop": 1, "migration_barrier_eV": {"r²SCAN": 2.16, "PBEsol": 2.39, "RPBE": 2.04}}, "lowest_route_along_[33-2]": {"hops_in_a_repeat": 4, "repeat_A": {"[1-10]": 4.08, "[33-2]": 4.51}, "highest_hop": 4, "migration_barrier_eV": {"r²SCAN": 2.63, "PBEsol": 2.81, "RPBE": 2.45}}}], "result": {"in the perfect crystal": {"carried_in_r²SCAN_by": "B as an interstitial", "activation_energy_eV": {"r²SCAN": 2.4, "PBEsol": 2.5, "RPBE": 2.26}}, "along [1-10]": {"carried_in_r²SCAN_by": "B as an interstitial", "activation_energy_eV": {"r²SCAN": 2.16, "PBEsol": 2.39, "RPBE": 2.04}}, "along [33-2]": {"carried_in_r²SCAN_by": "B as an interstitial", "activation_energy_eV": {"r²SCAN": 2.63, "PBEsol": 2.81, "RPBE": 2.45}}, "segregation_energy_eV_negative_if_bound": {"r²SCAN": -1.12, "PBEsol": -1.25, "RPBE": -1.04}, "easiest_top_over_the_lowest_state_in_the_perfect_crystal_eV": {"r²SCAN": 1.04, "PBEsol": 1.13, "RPBE": 1.0}, "easiest_direction_less_the_perfect_crystal_eV": {"r²SCAN": -0.24, "PBEsol": -0.11, "RPBE": -0.22}, "agreement": "The methods agree on the sign. In r²SCAN, PBEsol and RPBE the activation energy is lower along the boundary. They span 0.13 eV, or 54% of the largest.", "with_the_segregation_energy_counted": {"about": "That difference plus the segregation energy is the change in the activation energy of the flux of B, while it's dilute and in equilibrium with the perfect crystal. A strongly bound one soon fills its sites, and then gains less.", "easiest_direction_less_the_perfect_crystal_eV": {"r²SCAN": -1.36, "PBEsol": -1.37, "RPBE": -1.26}, "agreement": "The methods agree on the sign. In r²SCAN, PBEsol and RPBE that flux has a lower activation energy along the boundary. They span 0.11 eV, or 8% of the largest."}, "log10_rates": {"about": "The common logarithm of (kT/h) exp(−E/kT), per second, with that activation energy as E. The prefactor is assumed, and entropies and correlation are left out, so it may be off by a few powers of ten.", "at_100_C": {"easiest direction": {"r²SCAN": -16.3, "PBEsol": -19.4, "RPBE": -14.7, "spread": 4.7}, "perfect crystal": {"r²SCAN": -19.5, "PBEsol": -20.9, "RPBE": -17.6, "spread": 3.3}}, "at_400_C": {"easiest direction": {"r²SCAN": -3.0, "PBEsol": -4.7, "RPBE": -2.1, "spread": 2.6}, "perfect crystal": {"r²SCAN": -4.8, "PBEsol": -5.6, "RPBE": -3.8, "spread": 1.8}}}}, "structures": {"of": "B as an interstitial, at the boundary, relaxed in r²SCAN", "cell_A": [[9.5158, -4.5086, 0.0], [0.0, 9.0173, 0.0], [0.0, 0.0, 25.7641]], "boundary_at_z_A": 12.88, "symbols": "Ir Ir Ir Ir Ir Ir Ir Ir Ir Ir Ir Ir Ir Ir Ir Ir Ir Ir Ir Ir Ir Ir Ir Ir Ir Ir Ir Ir Ir Ir Ir Ir Ir Ir Ir Ir Ir Ir Ir Ir Ir Ir Ir Ir Ir Ir Ir Ir Ir Ir Ir Ir Ir Ir Ir Ir Ir Ir Ir Ir Ir Ir Ir Ir Ir Ir Ir Ir Ir Ir Ir Ir Ir Ir Ir Ir Ir Ir Ir Ir Ir Ir Ir Ir Ir Ir Ir Ir Ir Ir Ir Ir Ir Ir Ir Ir Ir Ir Ir Ir Ir Ir Ir Ir Ir Ir Ir Ir Ir Ir Ir Ir Ir Ir Ir Ir Ir Ir Ir Ir Ir Ir Ir Ir Ir Ir Ir Ir Ir Ir Ir Ir Ir Ir Ir Ir Ir Ir Ir Ir Ir Ir Ir Ir Ir Ir Ir Ir Ir Ir Ir Ir Ir Ir B", "lowest_form_A": [[0.68, 2.23, 0.0], [2.04, 0.2, 1.29], [2.04, 0.2, 24.47], [2.04, 6.74, 0.0], [3.4, 4.71, 1.29], [3.4, 4.71, 24.47], [3.4, 2.23, 0.0], [4.76, 0.2, 1.29], [4.76, 0.2, 24.47], [4.76, 6.74, 0.0], [6.12, 4.71, 1.29], [6.12, 4.71, 24.47], [6.12, 2.23, 0.0], [7.48, 0.2, 1.29], [7.48, 0.2, 24.47], [7.48, 6.74, 0.0], [8.84, 4.71, 1.29], [8.84, 4.71, 24.47], [8.84, 2.23, 0.0], [10.2, 0.2, 1.29], [10.2, 0.2, 24.47], [2.04, 2.67, 2.34], [0.68, 0.62, 3.55], [3.4, 3.07, 4.69], [2.04, 1.03, 5.86], [2.04, 3.49, 7.01], [0.68, 1.44, 8.18], [3.4, 3.89, 9.32], [2.04, 1.86, 10.49], [2.04, 4.33, 11.58], [3.44, 2.33, 12.88], [2.04, 4.33, 14.18], [2.04, 1.86, 15.28], [3.4, 3.89, 16.44], [0.68, 1.44, 17.59], [2.04, 3.48, 18.76], [2.04, 1.03, 19.91], [3.4, 3.07, 21.08], [0.68, 0.62, 22.21], [2.04, 2.67, 23.42], [3.4, 7.18, 2.34], [2.04, 5.13, 3.55], [4.76, 7.58, 4.69], [3.4, 5.54, 5.86], [3.4, 7.99, 7.0], [2.04, 5.95, 8.17], [4.77, 8.4, 9.3], [3.4, 6.35, 10.52], [3.43, 8.78, 11.57], [4.77, 6.78, 12.88], [3.44, 8.78, 14.19], [3.4, 6.34, 15.24], [4.77, 8.4, 16.47], [2.04, 5.95, 17.59], [3.4, 7.99, 18.76], [3.4, 5.54, 19.9], [4.76, 7.58, 21.08], [2.04, 5.13, 22.21], [3.4, 7.18, 23.42], [4.76, 2.67, 2.34], [3.4, 0.62, 3.55], [6.12, 3.07, 4.69], [4.76, 1.03, 5.86], [4.76, 3.49, 7.01], [3.4, 1.44, 8.18], [6.12, 3.9, 9.32], [4.77, 1.85, 10.51], [4.76, 4.32, 11.58], [6.11, 2.28, 12.88], [4.77, 4.32, 14.18], [4.78, 1.85, 15.25], [6.12, 3.89, 16.45], [3.4, 1.44, 17.59], [4.76, 3.49, 18.76], [4.76, 1.03, 19.91], [6.12, 3.07, 21.08], [3.4, 0.62, 22.21], [4.76, 2.67, 23.42], [6.12, 7.18, 2.34], [4.76, 5.13, 3.55], [7.48, 7.58, 4.69], [6.12, 5.54, 5.86], [6.12, 8.0, 7.0], [4.76, 5.95, 8.18], [7.48, 8.4, 9.32], [6.12, 6.36, 10.53], [6.12, 8.82, 11.58], [7.49, 6.79, 12.88], [6.12, 8.82, 14.18], [6.12, 6.36, 15.23], [7.48, 8.4, 16.45], [4.76, 5.95, 17.59], [6.12, 7.99, 18.76], [6.12, 5.54, 19.91], [7.48, 7.58, 21.08], [4.76, 5.13, 22.21], [6.12, 7.18, 23.42], [7.48, 2.67, 2.34], [6.12, 0.62, 3.55], [8.83, 3.07, 4.69], [7.48, 1.03, 5.86], [7.47, 3.49, 7.0], [6.12, 1.44, 8.18], [8.83, 3.9, 9.3], [7.47, 1.85, 10.53], [7.48, 4.32, 11.58], [8.83, 2.27, 12.88], [7.48, 4.31, 14.18], [7.48, 1.85, 15.23], [8.83, 3.9, 16.47], [6.12, 1.44, 17.59], [7.47, 3.48, 18.77], [7.48, 1.03, 19.91], [8.84, 3.07, 21.08], [6.12, 0.62, 22.21], [7.48, 2.67, 23.42], [8.84, 7.18, 2.34], [7.48, 5.13, 3.55], [10.2, 7.58, 4.69], [8.84, 5.54, 5.86], [8.84, 8.0, 7.01], [7.48, 5.95, 8.17], [10.2, 8.4, 9.32], [8.82, 6.36, 10.51], [8.83, 8.83, 11.58], [10.16, 6.84, 12.88], [8.83, 8.83, 14.18], [8.82, 6.36, 15.25], [10.2, 8.4, 16.45], [7.48, 5.95, 17.59], [8.84, 8.0, 18.76], [8.84, 5.54, 19.91], [10.2, 7.58, 21.08], [7.48, 5.13, 22.21], [8.84, 7.18, 23.42], [10.2, 2.67, 2.34], [8.84, 0.62, 3.55], [11.55, 3.07, 4.69], [10.2, 1.03, 5.86], [10.19, 3.49, 7.0], [8.83, 1.44, 8.18], [11.56, 3.89, 9.29], [10.19, 1.84, 10.52], [10.16, 4.27, 11.57], [11.56, 2.23, 12.88], [10.16, 4.26, 14.19], [10.19, 1.83, 15.24], [11.56, 3.88, 16.47], [8.83, 1.44, 17.59], [10.2, 3.48, 18.76], [10.2, 1.03, 19.9], [11.56, 3.07, 21.08], [8.84, 0.62, 22.21], [10.2, 2.67, 23.42], [2.04, 0.73, 12.88]], "top_of_the_easiest_route_A": [[0.68, 2.23, 0.0], [2.04, 0.2, 1.29], [2.04, 0.2, 24.47], [2.04, 6.74, 0.0], [3.4, 4.71, 1.29], [3.4, 4.71, 24.47], [3.4, 2.23, 0.0], [4.76, 0.2, 1.29], [4.76, 0.2, 24.47], [4.76, 6.74, 0.0], [6.12, 4.71, 1.29], [6.12, 4.71, 24.47], [6.12, 2.23, 0.0], [7.48, 0.2, 1.29], [7.48, 0.2, 24.47], [7.48, 6.74, 0.0], [8.84, 4.71, 1.29], [8.84, 4.71, 24.47], [8.84, 2.23, 0.0], [10.2, 0.2, 1.29], [10.2, 0.2, 24.47], [2.04, 2.67, 2.34], [0.68, 0.62, 3.55], [3.4, 3.08, 4.69], [2.04, 1.03, 5.85], [2.04, 3.49, 7.0], [0.68, 1.44, 8.16], [3.4, 3.9, 9.3], [2.02, 1.84, 10.49], [2.04, 4.22, 11.55], [3.39, 2.31, 12.88], [2.04, 4.22, 14.22], [2.02, 1.84, 15.27], [3.4, 3.9, 16.46], [0.68, 1.44, 17.6], [2.04, 3.49, 18.76], [2.04, 1.03, 19.91], [3.4, 3.07, 21.08], [0.68, 0.62, 22.21], [2.04, 2.67, 23.43], [3.4, 7.18, 2.34], [2.04, 5.13, 3.55], [4.76, 7.58, 4.68], [3.4, 5.54, 5.85], [3.4, 8.0, 7.0], [2.03, 5.94, 8.16], [4.79, 8.4, 9.28], [3.38, 6.36, 10.52], [3.45, 8.94, 11.42], [4.73, 6.78, 12.88], [3.46, 8.94, 14.34], [3.38, 6.35, 15.24], [4.79, 8.4, 16.49], [2.03, 5.94, 17.6], [3.4, 8.0, 18.77], [3.4, 5.54, 19.91], [4.76, 7.58, 21.08], [2.04, 5.13, 22.21], [3.4, 7.18, 23.43], [4.76, 2.67, 2.34], [3.4, 0.62, 3.55], [6.12, 3.08, 4.68], [4.76, 1.03, 5.85], [4.76, 3.49, 7.0], [3.4, 1.44, 8.17], [6.13, 3.92, 9.31], [4.81, 1.93, 10.51], [4.75, 4.34, 11.59], [6.09, 2.29, 12.88], [4.76, 4.34, 14.18], [4.81, 1.93, 15.25], [6.13, 3.92, 16.46], [3.4, 1.44, 17.6], [4.76, 3.49, 18.76], [4.76, 1.03, 19.91], [6.12, 3.07, 21.08], [3.4, 0.62, 22.21], [4.76, 2.67, 23.43], [6.12, 7.18, 2.34], [4.76, 5.13, 3.55], [7.48, 7.58, 4.68], [6.12, 5.54, 5.86], [6.12, 8.0, 6.99], [4.76, 5.96, 8.17], [7.48, 8.4, 9.31], [6.11, 6.36, 10.54], [6.12, 8.83, 11.58], [7.46, 6.8, 12.88], [6.12, 8.83, 14.18], [6.11, 6.36, 15.22], [7.48, 8.4, 16.45], [4.76, 5.96, 17.59], [6.13, 8.0, 18.77], [6.12, 5.54, 19.9], [7.48, 7.58, 21.09], [4.76, 5.13, 22.21], [6.12, 7.18, 23.43], [7.48, 2.67, 2.34], [6.11, 0.62, 3.54], [8.83, 3.07, 4.68], [7.47, 1.03, 5.84], [7.48, 3.49, 7.0], [6.12, 1.44, 8.17], [8.84, 3.89, 9.31], [7.47, 1.85, 10.52], [7.48, 4.32, 11.59], [8.71, 2.29, 12.88], [7.48, 4.31, 14.18], [7.47, 1.85, 15.25], [8.84, 3.89, 16.45], [6.12, 1.44, 17.59], [7.48, 3.49, 18.76], [7.47, 1.03, 19.92], [8.84, 3.07, 21.08], [6.12, 0.62, 22.22], [7.48, 2.67, 23.43], [8.84, 7.18, 2.34], [7.47, 5.13, 3.55], [10.19, 7.58, 4.68], [8.84, 5.54, 5.85], [8.83, 8.0, 7.0], [7.48, 5.95, 8.17], [10.19, 8.39, 9.29], [8.83, 6.35, 10.53], [8.82, 8.81, 11.58], [10.18, 6.77, 12.88], [8.83, 8.81, 14.18], [8.83, 6.35, 15.23], [10.19, 8.39, 16.47], [7.48, 5.95, 17.59], [8.84, 8.0, 18.77], [8.84, 5.54, 19.91], [10.2, 7.58, 21.08], [7.48, 5.13, 22.22], [8.84, 7.18, 23.43], [10.2, 2.67, 2.34], [8.84, 0.62, 3.55], [11.55, 3.07, 4.68], [10.19, 1.03, 5.85], [10.19, 3.49, 7.0], [8.82, 1.44, 8.15], [11.55, 3.87, 9.28], [10.17, 1.82, 10.46], [10.22, 4.29, 11.59], [11.17, 1.83, 12.88], [10.23, 4.28, 14.18], [10.17, 1.82, 15.3], [11.55, 3.87, 16.48], [8.82, 1.44, 17.61], [10.19, 3.49, 18.77], [10.19, 1.03, 19.92], [11.56, 3.07, 21.08], [8.84, 0.62, 22.22], [10.2, 2.67, 23.43], [2.73, -1.13, 12.88]]}, "run_times": ["search for forms and paths on the learned potential PET-MAD, 12 runs (108 to 155 atoms): 2 to 378 s each on 8 vCPUs (AMD EPYC, Intel Xeon).", "search for forms and paths on the learned potential PET-MAD (155 atoms): 798 s on 16 vCPUs (AMD EPYC).", "r²SCAN relaxations of forms, paths and saddles in the DFT code, 11 runs (154 to 155 atoms): 227 to 860 s each on 16 vCPUs (AMD EPYC, Intel Xeon).", "r²SCAN single point, with a search for lower electronic states, in the DFT code, 12 runs (109 to 155 atoms): 42 to 83 s each on one H100.", "PBEsol stresses of the perfect crystal, for its lattice, in the DFT code (1 atoms): 5 s on 16 vCPUs (AMD EPYC).", "PBEsol single point, with a search for lower electronic states, in the DFT code, 4 runs (154 to 155 atoms): 27 to 37 s each on one H100.", "RPBE stresses of the perfect crystal, for its lattice, in the DFT code (1 atoms): 5 s on 16 vCPUs (AMD EPYC).", "RPBE single point, with a search for lower electronic states, in the DFT code, 4 runs (154 to 155 atoms): 24 to 37 s each on one H100.", "r²SCAN single point, with a search for lower electronic states, in the DFT code, 2 runs (108 to 154 atoms): 49 to 67 s each on one H200.", "PBEsol single point, with a search for lower electronic states, in the DFT code (154 atoms): 23 s on one H200.", "RPBE single point, with a search for lower electronic states, in the DFT code (154 atoms): 34 s on one H200.", "r²SCAN relaxations of forms, paths and saddles in the DFT code, 4 runs (108 to 109 atoms): 287 to 868 s each on 8 vCPUs (AMD EPYC, Intel Xeon).", "r²SCAN single point, with a search for lower electronic states, in the DFT code (108 atoms): 1,091 s on 16 vCPUs (Intel Xeon).", "PBEsol single point, with a search for lower electronic states, in the DFT code, 4 runs (108 to 109 atoms): 189 to 496 s each on 8 vCPUs (AMD EPYC, Intel Xeon).", "RPBE single point, with a search for lower electronic states, in the DFT code, 4 runs (108 to 109 atoms): 189 to 335 s each on 8 vCPUs (AMD EPYC, Intel Xeon)."]}